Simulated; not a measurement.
{"what": "One Cl atom of 25 eV hits bare TiN(100), along the normal, as an ion from a plasma would", "aimed_at": "a point 0.1 Å from the highest Ti atom", "series": "Other records change one of the energy, the projectile, the angle, the aim and the surface.", "method": "Born–Oppenheimer dynamics on r²SCAN forces from plane-wave PAW DFT in VASP, at a cutoff of 400 eV, with the PAW files Ti_sv_GW, N_GW_new and Cl_h, the Γ point, Gaussian smearing of 0.2 eV and no dipole correction. Our script moved the atoms by velocity Verlet, with a varying time step. The slab was relaxed in r²SCAN, to forces of 0.03 eV/Å, and starts at rest, with no thermal or zero-point motion. The Cl arrives as a neutral atom with 25 eV far from the surface, and stands for an ion that has been neutralised on its way in. It starts 1.0 Å beyond a bond's length, without spin, which the metal would soon quench, and at the speed that gives the total energy of the spin-polarised atom far away. The atoms at the slab's back are on weak springs, with friction and a mass of at least 16 daltons, so that they take up the shock as a deep solid would. Atoms over 5.3 Å to the side of the first contact have a weaker friction, which takes up what would have spread sideways, unless the projectile has touched them or they're off their sites. Spin-polarised states are tried as atoms come loose, but only for H and for those with two or more unpaired electrons when free, and not always for fast ones, which can be taken out from 1 Å beyond a bond's length. If a trial's state is lower, and the atom or group that gains the moment is loose, that gets the difference back as motion, having been pulled back by too high a state. Otherwise the difference is lost. Whatever comes clear of the slab is taken out of the cell, and its energy is corrected for the rest of its way by calculating it and the slab apart. The run ends 60 fs after the last atom had 1 eV or was on its way out, or at a limit of time or steps. It goes on for up to 510 fs after the hardest collision while a halogen, or a projectile heavier than He, is driven in and most of the energy is potential, since it may then rebound. If a bond has changed, an atom other than H is over 2 Å from its place, or the slab has gained or lost an atom, it's then relaxed with its back held, which is a sudden quench.", "surface": "The slab was cut from the bulk crystal, with 4 atomic layers. The lowest 2 are held at the bulk's places. For this impact it was repeated sideways, to 2.5 times the area and thickened by 2.1 Å of its crystal. The cell is Ti₁₀₀N₁₀₀, over 178 Å², and 8.5 Å thick. Here only 40 atoms count as its back, and the rest are free.", "known_errors": "This is one trajectory, and no yield or mean. The first collision changes smoothly with the aim and the energy, but what leaves and what damage stays can change wholly with a shift of a few tenths of an Å, as a real surface's vibrations would bring. The surface is undamaged, where one under a plasma is soon disordered. The electrons stay in their ground state, so an ion's neutralisation energy and any heating of the electrons are left out. The usual cells' sizes and frictions were tested with the learned potential NEP89 and a ZBL repulsion, on 780 impacts of Ar at 25 to 75 eV on 13 surfaces, against cells of about 800 to 1,500 atoms, which for the amorphous ones were wider but no deeper. The projectile's fate was the same in 97%, and the energy that it kept differed by a mean 0.4% of the impact's. Where either cell lost an atom off its top, both lost as many in about 70%. The counts of broken bonds differed by 28% of their mean. This sort of impact hasn't been checked against measurements.", "depths": "Depths count down from the host's top, which is the highest atom of its own elements in the slab at rest, outside any loose molecule, and are negative above that. Bonds are judged by distance.", "first_atoms_near_the_line_of_flight_in_r²SCAN": [{"atom": "Ti", "depth_Å": 0.18, "off_the_line_by_Å": 0.1, "bonded_to": "5 N", "its_shortest_bond_Å": 1.99, "Bader_charge_e": 1.83}, {"atom": "N", "depth_Å": 2.16, "off_the_line_by_Å": 0.1, "bonded_to": "6 Ti", "its_shortest_bond_Å": 1.99, "Bader_charge_e": -1.83}, {"atom": "Ti", "depth_Å": 4.26, "off_the_line_by_Å": 0.1, "bonded_to": "6 N", "its_shortest_bond_Å": 2.1, "Bader_charge_e": 1.81}, {"atom": "N", "depth_Å": 6.42, "off_the_line_by_Å": 0.1, "bonded_to": "6 Ti", "its_shortest_bond_Å": 2.03, "Bader_charge_e": -1.8}], "outcome_in_r²SCAN": "The Cl is reflected, and keeps 1.56 eV (6.2% of its energy). Nothing else leaves within 228 fs. No bond is left broken or new.", "the_trajectory_in_r²SCAN": {"fs": 228, "steps": 128, "the_projectile's_greatest_depth_Å": -1.13, "its_closest_approaches_Å": {"N": 2.41, "Ti": 1.4}, "what_came_clear": [{"what": "Cl", "through": "the top", "clear_after_fs": 52, "kinetic_energy_far_away_eV": 1.56, "degrees_from_the_normal": 24, "turned_by_degrees": 156, "cost_of_the_rest_of_its_way_when_taken_out_eV": 2.79}], "greatest_kinetic_energy_of_one_of_the_slab's_atoms_eV": {"Ti": {"in_the_trajectory": 17.34, "from_a_head-on_collision_of_two_free_atoms": 24.44}, "N": {"in_the_trajectory": 4.08, "from_a_head-on_collision_of_two_free_atoms": 20.3}}, "where_the_energy_is_at_the_end_eV": {"the_motion_of_all_that_left": 1.56, "the_motion_of_all_that_stayed": 8.5, "potential_energy": 8.07, "taken_up_by_friction": 6.65, "lost_by_the_total's_error": 0.22}, "some_steps": {"columns": ["fs", "the projectile's depth, Å", "its kinetic energy, eV", "its nearest atom, Å", "the slab's kinetic energy, eV", "the potential energy, eV"], "rows": [[0.7, -3.36, 27.8, "Ti 3.54", 0.0, -2.8], [5.8, -2.73, 28.39, "Ti 2.90", 0.04, -3.44], [10.9, -2.1, 28.37, "Ti 2.25", 0.15, -3.55], [16.2, -1.48, 19.91, "Ti 1.61", 0.27, 4.74], [20.3, -1.16, 2.55, "Ti 1.40", 6.1, 16.46], [31.9, -1.44, 3.86, "Ti 2.54", 13.7, 7.36], [44.7, -2.03, 4.36, "N 3.13", 8.92, 11.59], [86.0, null, null, null, 12.87, 8.73], [209.4, null, null, null, 6.72, 10.6]]}}, "the_hardest_collision": {"about": "The step with the greatest force on the projectile, before anything had left. Its potential energy counts from the slab at rest and the projectile far away, and is a single point in each method on r²SCAN's structures. ", "fs": 20.3, "depth_Å": -1.16, "nearest_atom": "Ti", "distance_Å": 1.4, "r²SCAN_force_eV_per_Å": 72.8, "the_projectile's_kinetic_energy_eV": 2.55, "potential_energy_eV": {"r²SCAN": 16.46, "r²SCAN+rVV10": 16.26, "PBEsol": 15.6, "RPBE": 17.13}, "the_methods'_spread": "1.53 eV, which is 6% of the impact's energy"}, "starting_structure": {"about": "36 atoms at and beneath the first contact, relaxed in r²SCAN. All places are in Cartesian Å, with x and y from the aim, and z from the host's top. The line of flight crosses x = y = 0 at z = -0.18.", "cell": [[12.673, 4.224, 0.0], [-4.224, 12.673, 0.0], [0.0, 0.0, 22.5]], "atoms": ["N 2.02 -0.03 0.00", "N -0.09 2.08 0.00", "N -0.09 -2.15 0.00", "N -2.21 -0.03 0.00", "N 4.13 2.08 0.00", "N 2.02 4.19 0.00", "N 4.13 -2.15 0.00", "N 2.02 -4.26 0.00", "N -2.21 4.19 0.00", "N -4.32 2.08 0.00", "N -2.21 -4.26 0.00", "Ti -0.09 -0.03 -0.18", "Ti 2.02 2.08 -0.18", "Ti 2.02 -2.15 -0.18", "Ti -2.21 2.08 -0.18", "Ti -2.21 -2.15 -0.18", "Ti 4.13 -0.03 -0.18", "Ti -0.09 4.19 -0.18", "Ti -0.09 -4.26 -0.18", "Ti -4.32 -0.03 -0.18", "N -0.09 -0.03 -2.16", "N 2.02 2.08 -2.16", "N 2.02 -2.15 -2.16", "N -2.21 2.08 -2.16", "N -2.21 -2.15 -2.16", "N 4.13 -0.03 -2.16", "N -0.09 4.19 -2.16", "N -0.09 -4.26 -2.16", "Ti 2.02 -0.03 -2.18", "Ti -0.09 2.08 -2.18", "Ti -0.09 -2.15 -2.18", "Ti -2.21 -0.03 -2.18", "Ti -0.09 -0.03 -4.26", "N 2.02 -0.03 -4.28", "N -0.09 2.08 -4.28", "N -0.09 -2.15 -4.28"]}, "run_times": ["r²SCAN relaxation in VASP, 2 runs (200 atoms): 3,911 to 8,617 s each on 32 vCPUs (AMD EPYC).", "single points of a free atom or molecule in VASP, in several spin states (r²SCAN) (1 atoms): 28 s on 16 vCPUs (AMD EPYC).", "a leg of a r²SCAN trajectory in VASP, 5 runs (201 atoms): 8,579 to 12,433 s each on 32 vCPUs (AMD EPYC, Intel Xeon).", "single points in VASP (r²SCAN, r²SCAN+rVV10, PBEsol, RPBE), 2 runs (200 to 201 atoms): 1,790 to 2,329 s each on 32 vCPUs (AMD EPYC, Intel Xeon).", "single points of a free atom or molecule in VASP, in several spin states (r²SCAN, r²SCAN+rVV10, PBEsol, RPBE) (1 atoms): 68 s on 16 vCPUs (AMD EPYC).", "r²SCAN single point in VASP, with Bader's charges by critic2 (200 atoms): 1,158 s on 32 vCPUs (AMD EPYC)."]}